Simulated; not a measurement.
{"formula": "Ta9W", "space_group": "P2_1/m", "property": "Bader charges", "method": {"name": "r²SCAN, with Bader's analysis of the density", "program": "our DFT code", "known_error": "In our tests on over 100 crystals, our DFT code's and VASP's mean charges of an element differed by 0.01 e in the median, and by about 0.3 e at most, in perchlorates, where our DFT code's match a calculation with all the electrons."}, "notes": ["Sites are numbered by element in the order of the structure's list, and are given only where an element's atoms differ by 0.05 e or more.", "A Bader charge is not an oxidation state: in a salt it's usually smaller, and in an alloy it also counts how the atoms share the space.", "Our own script averages the atoms' charges, and gives any maximum of the density on a bond between two like atoms of a non-metal or metalloid to those atoms.", "Electrons between the atoms, as in an electride, count as an atom's unless the density has a maximum there.", "The values leave out spin–orbit coupling."], "structure": {"cell": {"a": 8.068, "b": 4.646, "c": 9.866, "beta": 105.66}, "sites": [["Ta", "2e", 0.0491, 0.25, 0.3931], ["Ta", "2e", 0.1508, 0.25, 0.6967], ["Ta", "2e", 0.2419, 0.25, 0.9996], ["Ta", "2e", 0.3531, 0.25, 0.3001], ["Ta", "2e", 0.4492, 0.25, 0.5994], ["Ta", "2e", 0.5461, 0.25, 0.8991], ["Ta", "2e", 0.6556, 0.25, 0.198], ["Ta", "2e", 0.7518, 0.25, 0.5014], ["Ta", "2e", 0.8555, 0.25, 0.8072], ["W", "2e", 0.9493, 0.25, 0.1008]], "relaxed_in": "r²SCAN", "starting_structure": "a guess, made by putting other elements into another crystal's structure, and relaxing or resizing it with learned potentials"}, "values": {"mean_charges_e": {"Ta": 0.1, "W": -0.89}, "charges_of_unlike_sites_e": {"Ta1": 0.08, "Ta2": 0.06, "Ta3": 0.3, "Ta4": 0.01, "Ta5": -0.03, "Ta6": 0.02, "Ta7": 0.09, "Ta8": 0.03, "Ta9": 0.32}, "mean_basin_volumes_Å3": {"Ta": 17.6, "W": 20.0}}, "ground_state": {"method": "r²SCAN", "program": "our DFT code", "energy_above_hull_meV_per_atom": 10, "magnetic_order": "none"}, "run_times": {"this_property": ["Our DFT code, r²SCAN single point with Bader charges (20 atoms, 240 k-points): 36 s on 16 vCPUs (AMD EPYC)."]}}